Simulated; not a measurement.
{"property": "nucleation of a metal on a surface: a small cluster, flat against heaped", "metal": "Zn", "atoms": 3, "substrate": "W(110), with half a layer of O in threefold hollows (2×1)", "series": ["Zn clusters on W(110), with half a layer of O in threefold hollows (2×1), by the number of atoms", "Clusters of 3 atoms on W(110), with half a layer of O in threefold hollows (2×1), by the metal", "Clusters of 3 Zn atoms, by the substrate"], "slab": "The slab was cut from the bulk crystal, with 4 atomic layers. The lowest 2 are held at the bulk's places. Its cell has 72 atoms.", "method": "Plane-wave PAW DFT, with a dipole correction, a 3×3 k-mesh and 0.15 eV of Gaussian smearing, from which the energies are extrapolated to none. r²SCAN+rVV10 (cutoff 570 eV) chose the structures. RPBE (510 eV) and PBEsol (510 eV) relaxed those again wherever they give a value, with no wider search. All are on r²SCAN+rVV10's lattice. In the DFT code each final energy had a search for lower electronic states with collinear spins, which doesn't try every magnetic order. There is no spin–orbit, zero-point or thermal term, and no vibrations were calculated. The free atom is in each method's lowest state, which needn't be the real atom's.", "search": "The learned potentials PET-MAD-S v1.6.0 and PET-OMat-S v1.0.0 (with D3) and a third one relaxed 370 random, grown and altered starts, and any that split or came within 4.3 Å of its periodic image was dropped. r²SCAN+rVV10 at 450 eV on a 2×2 k-mesh shifted off Γ began to relax 14 of their low structures, and went on with 5, of which 1 had the full settings. A potential also chose some of the relaxations' steps, but every structure here ends on DFT's own forces (at most 0.06 eV/Å, or 0.08 in the other relaxed methods).", "definitions": "A cluster is heaped if an atom sits on top of others, or stands over 1.2 Å above one and clearly further from the slab, so an upright one counts. Any other is called flat, and can be tilted, puckered or even three-dimensional. Either may be a saddle. One under which a bond of the slab has parted counts apart, as reacted. Reactions, alloying and defects weren't searched for. But for their difference, the energies are of the lower of flat and heaped, and a positive binding is a gain.", "known_errors": "This method missed our own marks against measurements. In r²SCAN+rVV10, dimers' binding on metals had a median error of 47% (0.09 eV; always guessing the measured median gives 34%), too strong in 6 of 14, with the right sign in 10 of 11 changes over 0.1 eV. Lone atoms' binding, nearly all on metals, had a median error of 26% (0.53 eV; always guessing the measured median gives 15%), too strong in 21 of 26, with the right sign in 48 of 62 changes over 0.1 eV. Whether the flat cluster of six is the lower gave the observed wetting in 50 of 59 pairs, and wrongly said 'wets' in 9 and 'does not wet' in 0, while guessing that metals alone are wetted gets 50. No nitride, silica or passivated face was among these. A search of twice the effort from another seed, on 25 random pairs of this sort, ended over 0.1 eV lower for 8 of 129 structures and as much higher for 1 (by at most 1.2 eV, or 11% of that one's binding against free atoms). It found 6 forms that the first hadn't, and missed 3. With a denser mesh (and a metal one layer thicker) or a wider sheet, the binding per atom of 12 clusters of four against free atoms moved by at most 0.09 eV (2%). Heaped less flat moved by at most 0.11 eV (10% of its mean size), but for one case whose new search missed the lowest heap, by 2.0 eV.", "energies_eV": {"binding per atom, against lone adatoms": {"r²SCAN+rVV10": 0.27, "RPBE": 0.18, "PBEsol": 0.23}, "binding of the last atom, against a lone adatom": {"r²SCAN+rVV10": 0.43, "RPBE": 0.31, "PBEsol": 0.36}, "energy per atom over the bulk metal": {"r²SCAN+rVV10": 0.29, "RPBE": 0.2, "PBEsol": 0.28}, "binding per atom, against free atoms": {"r²SCAN+rVV10": 1.4, "RPBE": 0.54, "PBEsol": 1.3}}, "agreement_on_the_sign": {"binding per atom, against lone adatoms": "all 3 methods agree"}, "forms_not_found": {"heaped": "Of the heaped structures that r²SCAN+rVV10 followed, 5 became flat."}, "structures_in_r²SCAN+rVV10": {"surface_cell_ang": [[10.95, 0.0], [-3.65, 10.32]], "flat": {"shape": "a line", "raised_atoms": 0, "distances_between_neighbours_ang": [2.57, 2.61], "each_atom's_nearest_in_the_slab_ang": ["O 2.64, W 2.66, W 2.76, W 2.95", "W 2.72, W 2.85, O 2.87, W 2.88, O 3.12", "W 2.70, W 2.70, W 2.83, O 2.95, O 3.00"], "heights_over_the_clean_slab's_highest_atom_but_H_ang": [1.02, 1.07, 0.99], "largest_move_of_a_slab_atom_but_H_ang": 0.13, "bader_charge_e": 0.36, "atoms'_Hirshfeld_moments_muB": [0.0, 0.0, 0.0], "moment_of_the_cell_muB": 0.0, "work_function_eV": 4.6, "binding_within_the_cluster_lifted_off_and_frozen_eV": 0.1, "binding_of_that_frozen_cluster_to_the_slab_eV": 4.08, "distance_to_its_periodic_image_ang": 5.8, "atoms_from_its_middle_ang": ["Zn 0.72 -2.48 -0.01", "Zn 0.04 0.00 0.05", "Zn -0.76 2.48 -0.04"], "nearest_slab_atoms_ang": ["O -1.68 -2.95 -1.00", "W 1.43 -1.12 -2.18", "W -0.39 4.05 -2.20", "W 0.52 1.47 -2.19", "W -0.28 -3.87 -2.17", "W -2.13 1.29 -2.20", "O -2.60 -0.36 -1.02", "W -1.23 -1.28 -2.21", "O -3.53 2.22 -1.01", "W 2.34 -3.71 -2.14", "O 2.08 2.29 -1.00", "O 2.96 -0.30 -1.00", "O 1.12 4.88 -1.00", "O 3.83 -2.89 -0.99", "W -2.99 3.89 -2.13"]}}, "lone_adatom": {"binding_against_the_free_atom_eV": {"r²SCAN+rVV10": 1.13, "RPBE": 0.37, "PBEsol": 1.08}, "in_r²SCAN+rVV10": {"each_atom's_nearest_in_the_slab_ang": ["W 2.61, O 2.66, W 2.75, W 2.89"], "heights_over_the_clean_slab's_highest_atom_but_H_ang": [0.95], "largest_move_of_a_slab_atom_but_H_ang": 0.08, "bader_charge_e": 0.17, "atoms'_Hirshfeld_moments_muB": [0.0], "moment_of_the_cell_muB": 0.0, "work_function_eV": 4.8}}, "free_atom's_unpaired_electrons": {"r²SCAN+rVV10": 0.0, "RPBE": 0.0, "PBEsol": 0.0}, "bulk_metal_cohesive_energy_eV": {"r²SCAN+rVV10": 1.69, "RPBE": 0.74, "PBEsol": 1.58}, "clean_slab_in_r²SCAN+rVV10": {"work_function_eV": 5.13}, "other_runs": "Those of the lone adatom, the clean slab and the other references are in this pair's record of two atoms, and each smaller cluster's in its own.", "run_times": ["relaxations with a learned potential, and not DFT, 3 runs (75 atoms): 1 to 10 s each on one shared H100.", "search for a cluster's structures on the learned potential PET-MAD-S v1.6.0 (75 atoms): 400 s on 8 vCPUs (AMD EPYC).", "search for a cluster's structures on the learned potential PET-OMat-S v1.0.0 (75 atoms): 137 s on 8 vCPUs (Intel Xeon).", "r²SCAN+rVV10 points of a first look at a cluster, in the DFT code, 5 runs (75 atoms): 10 to 12 s each on one H100.", "r²SCAN+rVV10 points of a first look at a cluster (first steps chosen on PET-MAD-S v1.6.0, corrected to them), in the DFT code (75 atoms): 18 s on one H100.", "r²SCAN+rVV10 points of a first look at a cluster (first steps chosen on PET-OMat-S v1.0.0, corrected to them), in the DFT code, 8 runs (75 atoms): 16 to 19 s each on one H100.", "r²SCAN+rVV10 points that relax a cluster (first steps chosen on PET-OMat-S v1.0.0, corrected to them), in the DFT code, 4 runs (75 atoms): 28 to 53 s each on one H100.", "r²SCAN+rVV10 points that relax a cluster, with the search for lower states (first steps chosen on PET-MAD-S v1.6.0, corrected to them), in the DFT code (75 atoms): 51 s on one H100.", "RPBE points that relax a cluster, with the search for lower states (first steps chosen on PET-MAD-S v1.6.0, corrected to them), in the DFT code (75 atoms): 34 s on one H100.", "PBEsol points that relax a cluster, with the search for lower states (first steps chosen on PET-MAD-S v1.6.0, corrected to them), in the DFT code (75 atoms): 31 s on one H100.", "r²SCAN+rVV10 single points of a cluster lifted off its slab, with the search for lower states, in the DFT code (3 atoms): 11 s on one H100."]}